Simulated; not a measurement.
{"series": "Core-level shifts of the host's atoms around a guest on a site of O next to a vacancy of Sc in bixbyite Sc₂O₃", "what_changes": "the guest and the charge, and with them at times the shape or the kind of site", "about": "These values are gathered from the members' own records, and the series may have further members that aren't given here. A pair of members is compared in the methods that have both. The methods disagree on it if two put it in opposite orders, each by more than any stated margin, and it's otherwise too close to tell if one is within that margin. Signs are counted likewise. A percentage is null where the mean size is within the margin. Agreement between methods doesn't show that they're right.", "quantities": [{"quantity": "the Sc 2p shift of the defect's own Sc, or else of the one whose bonds it changes most, or if our count of bonds finds none, of the one within 5.5 Å that has the largest initial-state shift, against its own site in the perfect crystal (or, if it's on none, the mean of the sites), in eV", "methods_and_checks": ["Each is a ΔSCF shift in VASP, with a whole core hole, on r²SCAN's structure in a cell of 160 sites, and is positive for a higher binding energy. A small v is a vacancy. This method missed its lab check: r²SCAN's shifts of hosts' atoms were a mean 56% off those measured for the same bonds at surfaces, at interfaces and in films, mostly too large at charged defects and too small at neutral ones, and its shifts of guests were 89% off. That of Si–H in silicon had the wrong sign, and no metal's line was checked."], "members": [{"member": "F_O–v_Sc(-2)", "note": "The Sc is on or near a site of its own, 2.2 Å from the nearest part of the defect, and has 5 O at 1.97 to 2.18 Å and 1 F at 2.24 Å. The empty site of Sc is of kind 1 of 2, which has 6 O at 2.12 Å in the perfect crystal.", "r²SCAN": -0.45, "HSE06": -0.46, "PBEsol": -0.44}, {"member": "N_O–v_Sc(+2)", "note": "The Sc is on or near a site of its own, 2.3 Å from the nearest part of the defect, and has 5 O at 2.01 to 2.11 Å. The empty site of Sc is of kind 2 of 2, which has 6 O at 2.08 to 2.16 Å in the perfect crystal.", "r²SCAN": 0.48, "HSE06": 0.53, "PBEsol": 0.45}], "agreement": {"margin": 0.1, "all methods": {"on_each_member's_sign": {"agree": 2, "disagree": 0}, "on_each_pair's_order": {"agree": 1, "disagree": 0}}, "HSE06 against r²SCAN": {"on_each_member's_sign": {"agree": 2, "disagree": 0}, "on_each_pair's_order": {"agree": 1, "disagree": 0}, "mean_difference": 0.02, "mean_absolute_difference_as_percent_of_the_mean_size": 6.5, "mean_absolute_difference_in_changes_between_members_as_percent_of_their_mean_size": 6.5}, "PBEsol against r²SCAN": {"on_each_member's_sign": {"agree": 2, "disagree": 0}, "on_each_pair's_order": {"agree": 1, "disagree": 0}, "mean_difference": -0.01, "mean_absolute_difference_as_percent_of_the_mean_size": 4.3, "mean_absolute_difference_in_changes_between_members_as_percent_of_their_mean_size": 4.3}}}, {"quantity": "the O 1s shift of any O that is bonded to H, or else of the defect's own O, or else of the one whose bonds it changes most, or if our count of bonds finds none, of the one within 5.5 Å that has the largest initial-state shift, against its own site in the perfect crystal (or, if it's on none, the mean of the sites), in eV", "methods_and_checks": ["Each is a ΔSCF shift in VASP, with a whole core hole, on r²SCAN's structure in a cell of 160 sites, and is positive for a higher binding energy. A small v is a vacancy. This method missed its lab check: r²SCAN's shifts of hosts' atoms were a mean 56% off those measured for the same bonds at surfaces, at interfaces and in films, mostly too large at charged defects and too small at neutral ones, and its shifts of guests were 89% off. That of Si–H in silicon had the wrong sign, and no metal's line was checked."], "members": [{"member": "F_O–v_Sc(-2)", "note": "The O is on or near a site of its own, 2.4 Å from the nearest part of the defect, and has 3 Sc at 1.97 to 2.08 Å. The empty site of Sc is of kind 1 of 2, which has 6 O at 2.12 Å in the perfect crystal.", "r²SCAN": -1.2, "HSE06": -1.3, "PBEsol": -1.14}, {"member": "N_O–v_Sc(+2)", "note": "The O is on or near a site of its own, 1.3 Å from the nearest part of the defect, and has 1 N at 1.27 Å and 3 Sc at 2.33 to 2.53 Å. The empty site of Sc is of kind 2 of 2, which has 6 O at 2.08 to 2.16 Å in the perfect crystal. With the hole the lowest empty level lies only 0.07 eV in r²SCAN and 0.07 eV in PBEsol above the highest filled one, at this k-point, and the far atoms feel only part of the charge that they do of a hole in the perfect crystal (56% in r²SCAN and 53% in PBEsol). So some charge may have fallen towards that hole, or another final state may lie close by, and this shift is less sure.", "r²SCAN": 4.26, "HSE06": 4.65, "PBEsol": 3.97}], "agreement": {"margin": 0.1, "all methods": {"on_each_member's_sign": {"agree": 2, "disagree": 0}, "on_each_pair's_order": {"agree": 1, "disagree": 0}}, "HSE06 against r²SCAN": {"on_each_member's_sign": {"agree": 2, "disagree": 0}, "on_each_pair's_order": {"agree": 1, "disagree": 0}, "mean_difference": 0.145, "mean_absolute_difference_as_percent_of_the_mean_size": 9.0, "mean_absolute_difference_in_changes_between_members_as_percent_of_their_mean_size": 9.0}, "PBEsol against r²SCAN": {"on_each_member's_sign": {"agree": 2, "disagree": 0}, "on_each_pair's_order": {"agree": 1, "disagree": 0}, "mean_difference": -0.115, "mean_absolute_difference_as_percent_of_the_mean_size": 6.4, "mean_absolute_difference_in_changes_between_members_as_percent_of_their_mean_size": 6.4}}}]}